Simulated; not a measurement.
{"property": "nucleation of a metal on a surface: a small cluster, flat against heaped", "metal": "Pd", "atoms": 2, "substrate": "bare Si(100), with buckled dimers (p(2×2))", "series": ["Pd clusters on bare Si(100), with buckled dimers (p(2×2)), by the number of atoms", "Clusters of 2 atoms on bare Si(100), with buckled dimers (p(2×2)), by the metal", "Clusters of 2 Pd atoms, by the substrate"], "slab": "The slab was cut from the bulk crystal, with 7 atomic layers and an H-capped back. The lowest 2 layers and their H are held. Its cell has 72 atoms. The p(2×2) buckling stands in for the real face's closely related c(4×2).", "method": "Plane-wave PAW DFT, with a dipole correction, a 2×2 k-mesh shifted off Γ and 0.03 eV of Gaussian smearing, from which the energies are extrapolated to none. r²SCAN+rVV10 (cutoff 510 eV) chose the structures. PBEsol (510 eV) and rev-vdW-DF2 (510 eV) relaxed those again wherever they give a value, with no wider search. All are on r²SCAN+rVV10's lattice. HSE06+D3(BJ) (510 eV) gives single points on r²SCAN+rVV10's structures. In the DFT code each final energy had a search for lower electronic states with collinear spins, which doesn't try every magnetic order. There is no spin–orbit, zero-point or thermal term, and no vibrations were calculated. The free atom is in each method's lowest state, which needn't be the real atom's.", "search": "The learned potentials PET-MAD-S v1.6.0 and PET-OMat-S v1.0.0 (with D3) and a third one relaxed 406 random, grown and altered starts, some of them as deep as the lone adatom, and any that split or came within 4.3 Å of its periodic image was dropped. r²SCAN+rVV10 at 450 eV on a 1×1 k-mesh shifted off Γ began to relax 22 of their low structures, and went on with 11, of which 4 had the full settings. A potential also chose some of the relaxations' steps, but every structure here ends on DFT's own forces (at most 0.06 eV/Å, or 0.08 in the other relaxed methods).", "definitions": "A cluster is heaped if an atom sits on top of others, or stands over 1.2 Å above one and clearly further from the slab, so an upright one counts. Any other is called flat, and can be tilted, puckered or even three-dimensional. Either may be a saddle. One under which a bond of the slab has parted counts apart, as reacted. Reactions, alloying and defects weren't searched for. But for their difference, the energies are of the lower of flat and heaped, and a positive binding is a gain.", "known_errors": "This method missed our own marks against measurements. In r²SCAN+rVV10, dimers' binding on metals had a median error of 47% (0.09 eV; always guessing the measured median gives 34%), too strong in 6 of 14, with the right sign in 10 of 11 changes over 0.1 eV. Lone atoms' binding, nearly all on metals, had a median error of 26% (0.53 eV; always guessing the measured median gives 15%), too strong in 21 of 26, with the right sign in 48 of 62 changes over 0.1 eV. Whether the flat cluster of six is the lower gave the observed wetting in 50 of 59 pairs, and wrongly said 'wets' in 9 and 'does not wet' in 0, while guessing that metals alone are wetted gets 50. No nitride, silica or passivated face was among these. A search of twice the effort from another seed, on 25 random pairs of this sort, ended over 0.1 eV lower for 8 of 129 structures and as much higher for 1 (by at most 1.2 eV, or 11% of that one's binding against free atoms). It found 6 forms that the first hadn't, and missed 3. With a denser mesh (and a metal one layer thicker) or a wider sheet, the binding per atom of 12 clusters of four against free atoms moved by at most 0.09 eV (2%). Heaped less flat moved by at most 0.11 eV (10% of its mean size), but for one case whose new search missed the lowest heap, by 2.0 eV.", "doubts": ["Bulk Pd is magnetic in r²SCAN+rVV10, which the real metal isn't.", "Some of these results are doubtful; see the notes after them."], "energies_eV": {"heaped less flat, for the whole cluster (positive if flat is lower)": {"r²SCAN+rVV10": 0.76, "PBEsol": 0.82, "rev-vdW-DF2": 0.7, "HSE06+D3(BJ)": 0.77}, "binding per atom, against lone adatoms": {"r²SCAN+rVV10": 0.0, "PBEsol": -0.03, "rev-vdW-DF2": 0.04, "HSE06+D3(BJ)": -0.05}, "binding of the last atom, against a lone adatom": {"r²SCAN+rVV10": 0.0, "PBEsol": -0.05, "rev-vdW-DF2": 0.08, "HSE06+D3(BJ)": -0.11}, "energy per atom over the bulk metal": {"r²SCAN+rVV10": 0.1, "PBEsol": -0.14, "rev-vdW-DF2": 0.1}, "binding per atom, against free atoms": {"r²SCAN+rVV10": 4.34, "PBEsol": 4.58, "rev-vdW-DF2": 3.93, "HSE06+D3(BJ)": 3.79}}, "agreement_on_the_sign": {"heaped less flat, for the whole cluster (positive if flat is lower)": "all 4 methods agree", "binding per atom, against lone adatoms": "too close to tell, as a value is within 0.04 eV of zero"}, "reacted_over_the_lowest_intact_in_r²SCAN+rVV10_eV": 0.06, "structures_in_r²SCAN+rVV10": {"surface_cell_ang": [[10.87, 0.0], [0.0, 10.87]], "flat": {"shape": "a line", "raised_atoms": 0, "distances_between_neighbours_ang": [3.06], "each_atom's_nearest_in_the_slab_ang": ["Si 2.38, Si 2.48, Si 2.49, Si 2.53, Si 2.57", "Si 2.40, Si 2.41, Si 2.47, Si 2.73, Si 2.75"], "heights_over_the_clean_slab's_highest_atom_but_H_ang": [-1.32, -0.65], "largest_move_of_a_slab_atom_but_H_ang": 0.29, "bader_charge_e": -0.8, "atoms'_Hirshfeld_moments_muB": [0.0, 0.0], "moment_of_the_cell_muB": 0.0, "highest_filled_and_lowest_empty_level_on_the_mesh_from_the_vacuum_eV": [-5.29, -4.77], "binding_within_the_cluster_lifted_off_and_frozen_eV": 0.84, "binding_of_that_frozen_cluster_to_the_slab_eV": 7.83, "distance_to_its_periodic_image_ang": 8.4, "atoms_from_its_middle_ang": ["Pd 0.73 1.30 -0.33", "Pd -0.73 -1.30 0.33"], "nearest_slab_atoms_ang": ["Si -0.89 2.91 0.35", "Si -0.08 -0.59 -1.87", "Si 1.51 -1.76 -0.44", "Si -1.70 0.82 -0.47", "Si 1.24 3.74 -0.42", "Si 2.68 2.18 -1.68", "Si 0.51 -3.74 0.40", "Si -3.20 -0.33 1.03", "Si 1.28 0.85 -3.15"]}, "heaped": {"shape": "a line", "raised_atoms": 1, "distances_between_neighbours_ang": [2.66], "each_atom's_nearest_in_the_slab_ang": ["Si 2.39, Si 2.43", "Si 2.38, Si 2.38, Si 2.47, Si 2.48, Si 2.55, Si 2.55"], "heights_over_the_clean_slab's_highest_atom_but_H_ang": [0.88, -1.73], "largest_move_of_a_slab_atom_but_H_ang": 1.01, "bader_charge_e": -0.79, "atoms'_Hirshfeld_moments_muB": [0.0, 0.0], "moment_of_the_cell_muB": 0.0, "highest_filled_and_lowest_empty_level_on_the_mesh_from_the_vacuum_eV": [-5.04, -4.62], "binding_within_the_cluster_lifted_off_and_frozen_eV": 1.41, "binding_of_that_frozen_cluster_to_the_slab_eV": 6.52, "distance_to_its_periodic_image_ang": 10.8, "atoms_from_its_middle_ang": ["Pd -0.18 0.19 1.30", "Pd 0.18 -0.19 -1.30"], "nearest_slab_atoms_ang": ["Si 1.29 1.65 -2.33", "Si -1.65 -1.30 -2.33", "Si -1.74 1.74 0.36", "Si 1.42 -1.42 0.46", "Si -0.16 0.16 -3.73", "Si 2.69 0.16 -1.00", "Si -0.16 -2.69 -1.00", "Si -0.24 2.94 -1.07", "Si -2.94 0.24 -1.07"]}, "reacted": {"shape": "a line", "distances_between_neighbours_ang": [2.92], "each_atom's_nearest_in_the_slab_ang": ["Si 2.29, Si 2.31, Si 2.41", "Si 2.41, Si 2.45, Si 2.52, Si 2.53, Si 2.56"], "heights_over_the_clean_slab's_highest_atom_but_H_ang": [0.67, -1.36], "slab_bonds_parted": {"Si–Si": 1}, "largest_move_of_a_slab_atom_but_H_ang": 0.46, "bader_charge_e": -1.1, "atoms'_Hirshfeld_moments_muB": [0.0, 0.0], "moment_of_the_cell_muB": 0.0, "highest_filled_and_lowest_empty_level_on_the_mesh_from_the_vacuum_eV": [-4.92, -4.62], "distance_to_its_periodic_image_ang": 9.0, "atoms_from_its_middle_ang": ["Pd 1.04 0.17 1.01", "Pd -1.04 -0.17 -1.01"], "nearest_slab_atoms_ang": ["Si 0.38 -1.80 0.06", "Si 1.36 0.58 -1.24", "Si 3.00 1.39 0.33", "Si -1.59 -2.56 -1.12", "Si -3.01 -1.00 -2.37", "Si -0.30 1.83 -2.42", "Si -1.65 0.36 -3.79", "Si -1.82 3.10 -1.10"]}}, "states_in_HSE06+D3(BJ)": {"flat": {"moment_of_the_cell_muB": 0.0, "highest_filled_and_lowest_empty_level_on_the_mesh_from_the_vacuum_eV": [-5.42, -4.58]}, "heaped": {"moment_of_the_cell_muB": 0.0, "highest_filled_and_lowest_empty_level_on_the_mesh_from_the_vacuum_eV": [-5.15, -4.45]}, "clean slab": {"band_edges_from_the_vacuum_on_a_2x2_mesh_through_Gamma_eV": [-5.52, -4.79]}, "D3's_part_of_heaped_less_flat_which_can_jump_with_coordination_eV": 0.09}, "lone_adatom": {"binding_against_the_free_atom_eV": {"r²SCAN+rVV10": 4.34, "PBEsol": 4.61, "rev-vdW-DF2": 3.89, "HSE06+D3(BJ)": 3.85}, "in_r²SCAN+rVV10": {"each_atom's_nearest_in_the_slab_ang": ["Si 2.36, Si 2.49, Si 2.49, Si 2.53, Si 2.53"], "heights_over_the_clean_slab's_highest_atom_but_H_ang": [-1.3], "largest_move_of_a_slab_atom_but_H_ang": 0.11, "bader_charge_e": -0.44, "atoms'_Hirshfeld_moments_muB": [0.0], "moment_of_the_cell_muB": 0.0, "highest_filled_and_lowest_empty_level_on_the_mesh_from_the_vacuum_eV": [-5.33, -4.85]}}, "free_atom's_unpaired_electrons": {"r²SCAN+rVV10": 0.0, "PBEsol": 0.0, "rev-vdW-DF2": 0.0, "HSE06+D3(BJ)": 0.0}, "bulk_metal_cohesive_energy_eV": {"r²SCAN+rVV10": 4.44, "PBEsol": 4.44, "rev-vdW-DF2": 4.02}, "clean_slab_in_r²SCAN+rVV10": {"band_edges_from_the_vacuum_on_a_2x2_mesh_through_Gamma_eV": [-5.36, -4.98]}, "notes_on_the_results": {"doubts": ["The lone adatom lies 1.3 Å below the slab's highest atom but H, and so in the surface or a hollow of it.", "An atom of the flat cluster lies 1.3 Å below the slab's highest atom but H, and so in the surface or a hollow of it.", "An atom of the heaped cluster lies 1.7 Å below the slab's highest atom but H, and so in the surface or a hollow of it.", "The lone adatom is only metastable. A separate search found one that stretches or opens a bond of the surface, and is more strongly bound by 0.67 eV in r²SCAN+rVV10 (13% of its binding).", "The program questioned the state or energy of the lone adatom in HSE06+D3(BJ) (dispersion_reference_change), the flat cluster in HSE06+D3(BJ) (dispersion_reference_change), the heaped cluster in HSE06+D3(BJ) (dispersion_reference_change) and the clean slab in HSE06+D3(BJ) (dispersion_reference_change)."]}, "run_times": ["relaxations with a learned potential, and not DFT, 6 runs (73 to 74 atoms): 1 to 8 s each on one shared H100.", "search for a cluster's structures on the learned potential PET-MAD-S v1.6.0, 2 runs (73 to 74 atoms): 117 to 243 s each on 8 vCPUs (Intel Xeon).", "search for a cluster's structures on the learned potential PET-OMat-S v1.0.0, 2 runs (73 to 74 atoms): 118 to 238 s each on 8 vCPUs (AMD EPYC, Intel Xeon).", "r²SCAN+rVV10 points of a first look at a cluster, in the DFT code, 11 runs (73 to 74 atoms): 62 to 128 s each on 8 vCPUs (AMD EPYC, AMD EPYC 9755, Intel Xeon).", "r²SCAN+rVV10 points of a first look at a cluster (first steps chosen on PET-MAD-S v1.6.0, corrected to them), in the DFT code, 8 runs (73 to 74 atoms): 76 to 247 s each on 8 vCPUs (AMD EPYC, AMD EPYC 9755, Intel Xeon).", "r²SCAN+rVV10 points of a first look at a cluster (first steps chosen on PET-OMat-S v1.0.0, corrected to them), in the DFT code, 11 runs (73 to 74 atoms): 73 to 245 s each on 8 vCPUs (AMD EPYC, AMD EPYC 9755, Intel Xeon).", "r²SCAN+rVV10 points that relax a cluster, in the DFT code, 6 runs (73 to 74 atoms): 15 to 73 s each on 8 vCPUs (AMD EPYC).", "r²SCAN+rVV10 points that relax a cluster (first steps chosen on PET-OMat-S v1.0.0, corrected to them), in the DFT code, 6 runs (73 to 74 atoms): 20 to 100 s each on 8 vCPUs (AMD EPYC).", "r²SCAN+rVV10 points that relax a cluster, with the search for lower states, in the DFT code, 2 runs (74 atoms): 209 to 284 s each on 16 vCPUs (AMD EPYC, Intel Xeon).", "r²SCAN+rVV10 points that relax a cluster, with the search for lower states (first steps chosen on PET-OMat-S v1.0.0, corrected to them), in the DFT code, 3 runs (73 to 74 atoms): 169 to 238 s each on 16 vCPUs (AMD EPYC, Intel Xeon).", "search for a cluster's structures at the lone adatom's depth, on the learned potential PET-MAD-S v1.6.0 (74 atoms): 75 s on 16 vCPUs (Intel Xeon).", "search for a cluster's structures at the lone adatom's depth, on the learned potential PET-OMat-S v1.0.0 (74 atoms): 71 s on 16 vCPUs (AMD EPYC).", "PBEsol points that relax a cluster, with the search for lower states, in the DFT code (74 atoms): 153 s on 16 vCPUs (AMD EPYC).", "rev-vdW-DF2 points that relax a cluster, with the search for lower states, in the DFT code (74 atoms): 117 s on 16 vCPUs (Intel Xeon).", "HSE06+D3(BJ) single point of a cluster on its slab, with the search for lower states, in the DFT code, 3 runs (73 to 74 atoms): 28 to 32 s each on one H100.", "r²SCAN+rVV10 single points of a cluster lifted off its slab, with the search for lower states, in the DFT code, 2 runs (2 atoms): 51 to 131 s each on 8 vCPUs (AMD EPYC, Intel Xeon).", "PBEsol points that relax a cluster, with the search for lower states (first steps chosen on PET-OMat-S v1.0.0, corrected to them), in the DFT code, 2 runs (73 to 74 atoms): 85 to 176 s each on 16 vCPUs (AMD EPYC, Intel Xeon).", "rev-vdW-DF2 points that relax a cluster, with the search for lower states (first steps chosen on PET-OMat-S v1.0.0, corrected to them), in the DFT code, 2 runs (73 to 74 atoms): 110 to 184 s each on 16 vCPUs (AMD EPYC, Intel Xeon).", "r²SCAN+rVV10 relaxation of a clean slab (72 atoms): 71 s on 16 vCPUs (AMD EPYC).", "test of whether clusters break a slab's bonds, on the learned potential PET-MAD-S v1.6.0 (76 atoms): 162 s on 4 vCPUs (Intel Xeon).", "test of whether clusters break a slab's bonds, on the learned potential PET-OMat-S v1.0.0 (76 atoms): 122 s on 4 vCPUs (AMD EPYC).", "drawing of a cluster's random starts, 14 runs (73 to 78 atoms): 2 to 4 s each on 4 vCPUs (AMD EPYC, Intel Xeon).", "PBEsol relaxation of a clean slab, 2 runs (72 atoms): 16 to 53 s each on 16 vCPUs (AMD EPYC).", "rev-vdW-DF2 relaxation of a clean slab, 2 runs (72 atoms): 32 to 65 s each on 16 vCPUs (AMD EPYC).", "r²SCAN+rVV10 single point of a clean slab, with the search for lower states, in the DFT code (72 atoms): 67 s on 16 vCPUs (AMD EPYC).", "r²SCAN+rVV10 states of a free atom in the DFT code (1 atoms): 108 s on 8 vCPUs (AMD EPYC).", "r²SCAN+rVV10 relaxation of a bulk metal in the DFT code (1 atoms): 13 s on 8 vCPUs (AMD EPYC).", "r²SCAN+rVV10 single point of a clean slab, for its band edges, in the DFT code (72 atoms): 10 s on one H200.", "PBEsol single point of a clean slab, with the search for lower states, in the DFT code (72 atoms): 50 s on 16 vCPUs (AMD EPYC).", "PBEsol states of a free atom in the DFT code (1 atoms): 21 s on 8 vCPUs (AMD EPYC).", "PBEsol relaxation of a bulk metal in the DFT code (1 atoms): 9 s on 8 vCPUs (AMD EPYC).", "rev-vdW-DF2 single point of a clean slab, with the search for lower states, in the DFT code (72 atoms): 58 s on 16 vCPUs (AMD EPYC).", "rev-vdW-DF2 states of a free atom in the DFT code (1 atoms): 38 s on 8 vCPUs (AMD EPYC).", "rev-vdW-DF2 relaxation of a bulk metal in the DFT code (1 atoms): 10 s on 8 vCPUs (AMD EPYC).", "HSE06+D3(BJ) single point of a clean slab, with the search for lower states, in the DFT code (72 atoms): 29 s on one H100.", "HSE06+D3(BJ) states of a free atom in the DFT code (1 atoms): 50 s on 8 vCPUs (Intel Xeon).", "HSE06+D3(BJ) single point of a clean slab, for its band edges, in the DFT code (72 atoms): 12 s on one H200."]}